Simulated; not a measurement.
{"formula": "CrFe4Co10Ge5", "space_group": "R-3m", "property": "Bader charges", "method": {"name": "r²SCAN, with Bader's analysis of the density", "program": "our DFT code", "known_error": "In our tests on over 100 crystals, our DFT code's and VASP's mean charges of an element differed by 0.01 e in the median, and by about 0.3 e at most, in perchlorates, where our DFT code's match a calculation with all the electrons."}, "notes": ["Sites are numbered by element in the order of the structure's list, and are given only where an element's atoms differ by 0.05 e or more.", "A Bader charge is not an oxidation state: in a salt it's usually smaller, and in an alloy it also counts how the atoms share the space.", "Our own script averages the atoms' charges, and gives any maximum of the density on a bond between two like atoms of a non-metal or metalloid to those atoms.", "Electrons between the atoms, as in an electride, count as an atom's unless the density has a maximum there.", "The remaining notes are on the crystal's structure and ground state.", "r²SCAN can give a metal moments that are too large, or that the real one lacks, and can choose the wrong order."], "values": {"mean_charges_e": {"Cr": 0.76, "Fe": 0.45, "Co": -0.19, "Ge": -0.13}, "charges_of_unlike_sites_e": {"Co1": -0.19, "Co2": -0.16, "Co3": -0.16, "Co4": -0.29, "Co5": -0.16}, "mean_basin_volumes_Å3": {"Cr": 9.8, "Fe": 10.3, "Co": 11.3, "Ge": 13.4}}, "structure": {"cell": {"a": 4.029, "c": 49.355}, "sites": [["Cr", "3a", 0, 0, 0], ["Fe", "6c", 0, 0, 0.2001], ["Fe", "6c", 0, 0, 0.4], ["Co", "6c", 0, 0, 0.0508], ["Co", "6c", 0, 0, 0.15], ["Co", "6c", 0, 0, 0.2499], ["Co", "6c", 0, 0, 0.3509], ["Co", "6c", 0, 0, 0.4501], ["Ge", "3b", 0, 0, 0.5], ["Ge", "6c", 0, 0, 0.1001], ["Ge", "6c", 0, 0, 0.301]], "relaxed_in": "r²SCAN", "starting_structure": "a guess, made by putting other elements into another crystal's structure, and relaxing or resizing it with learned potentials"}, "ground_state": {"method": "r²SCAN", "program": "our DFT code", "energy_above_hull_meV_per_atom": 0, "magnetic_order": "ferromagnetic"}, "run_times": {"this_property": ["Our DFT code, r²SCAN single point with Bader charges (20 atoms, 1,323 k-points, spin-polarised): 98 s on 16 vCPUs (AMD EPYC)."]}}